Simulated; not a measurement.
{"material": "P6₃/mmc MnSb(10-11) on P6₃/mmc InSe(0001)", "family": "metals on semiconductors and insulators", "design": {"substrate": "InSe", "film": "MnSb", "fit": 1}, "method": "One abrupt interface between two stoichiometric slabs in vacuum, at 0 K, with the film strained to the substrate. Indices are on the axes of each space group's standard setting. Each crystal was relaxed beforehand in r²SCAN+rVV10 in VASP. The learned potential PET-MAD ranked its faces and endings, and with D3 chose the arrangement, and but for magnetic metals and some other magnets set the film's thinning and inner displacements and each slab's far face, which DFT holds as they are. r²SCAN+rVV10 in our DFT code (PAW, 480 eV, dipole correction) relaxed up to 6 Å on each side of the interface, and the same atoms of each slab alone, for up to three pairs of endings. The values are those of the pair with the highest work of separation less the cost of its two cuts, which is the potential's less what the bare slabs gain in DFT. Band edges are those of the unstrained bulk crystals in HSE06, plus any spin–orbit shift from r²SCAN in VASP, lined up by the atoms' potentials in each slab's middle, and followed to the interface along any field there.", "check_against_measurements": {"summary": "The barriers were compared with published measurements on 249 pairs, whatever face was measured and with a pair's two barriers related by its measured gap, and were 0.45 eV off for electrons and 0.53 for holes (root mean square), with the largest misses on wide gaps. Their differences between two substrates under one metal beat predicting none, though for electrons only narrowly without the gaps of over 5 eV, but those between two metals on one substrate didn't: they were 0.44 eV off against 0.38, though 70% of those measured at 0.2 eV or more had the right sign. The works were compared with those of 62 pairs, mostly from liquid drops on ceramics or glass and then raised by 28% (the median by which the solid metals' calculated surface energies exceed their liquids' measured surface tensions), and were 0.76 J/m² too high on average, most of all on nitrides, SiC and diamond, and their differences were worse than predicting none (1.04 against 0.54 J/m²). The dipole is unchecked. Where two metals' barriers were calculated to differ by 0.65 eV or more, the measured difference was typically a third of that, so a ranking of metals is the calculation's, and may not hold in real contacts. The 25 electron barriers that were calculated at 0.6 eV or less, with 1.5 eV or more for holes, were 0.5 eV too low on average. About a fifth of the library was added after this comparison: most of its magnets, ordered alloys and semimetals, every crystal of over 24 atoms, and those with Pr, Nd or a noble gas. Eleven electron barriers with those metals, seven of them Cr's, were then 0.77 eV off, or 0.43 without Cr on BN, which was 2.2 eV too low. Three more were stopped unfinished.", "properties": {"electron barrier": {"bar": "missed, with an error in a change of substrate of 0.63 eV, against a bar of 0.40 and 1.31 for predicting no change", "least_change_taken_as_resolved": "0.65 eV"}, "hole barrier": {"bar": "missed, with an error in a change of substrate of 0.80 eV, against a bar of 0.40 and 1.71 for predicting no change", "least_change_taken_as_resolved": "0.8 eV"}}, "failed": {"a barrier's change between two metals on one substrate": "an error of 0.44 eV, against a bar of 0.40 and 0.38 for predicting no change", "work of separation": "an error in a change of 1.04 J/m², against a bar of 0.45 and 0.54 for predicting no change"}}, "known_limit": "Against measurements of liquid metals on crystals with a gap, this method's works of separation did worse than predicting no change. They are those of ideal, clean faces, and can be many times the measured ones, above all on diamond, SiC and nitrides.", "warnings": ["r²SCAN often makes a magnetic metal's moments too large, as it may MnSb's.", "Nothing tests how far the two crystals would react in time, or whether this interface could be grown. Other faces, endings or oxygen contents can give very different values."], "caution": "Some of these results are doubtful; see the notes after them.", "substrate": {"formula": "InSe", "space_group": "P6_3/mmc", "lattice_lengths_A": [4.026, 4.026, 16.911], "face": "(0001)", "cells_in_the_ending": 1, "outer_planes_before_relaxing": "Se, In at 1.3 Å", "on_the_relaxed_bare_face": "each element's outermost atom lies at a depth of 0.0 Å for Se and 1.3 Å for In", "hse06_gap_eV": 1.12, "r2scan_rvv10_gap_without_spin_orbit_coupling_eV": 0.81, "spin_orbit_coupling_included": true, "bare_ionisation_energy_eV": 5.69, "bare_electron_affinity_eV": 4.57}, "film": {"formula": "MnSb", "space_group": "P6_3/mmc", "lattice_lengths_A": [4.125, 4.125, 5.763], "face": "(10-11)", "cells_in_the_ending": 1, "outer_planes_before_relaxing": "Mn, MnSb at 1.4 Å, Sb at 1.8 Å", "on_the_relaxed_bare_face": "each element's outermost atom lies at a depth of 0.0 Å for Mn and 0.9 Å for Sb", "note": "The lattice lengths are the unstrained crystal's, and the bare levels the strained film's.", "bare_work_function_eV": 3.52}, "fit": "2 cells of MnSb(10-11) on 4 of InSe(0001), with [1-210] along [11-20], in 56.1 Å² and 80 atoms; the film is strained by +2.8% and −2.4% in the plane and −0.2% along its normal", "values": {"electron_barrier_eV": 0.62, "hole_barrier_eV": 0.51, "work_of_separation_J_per_m2": 0.71, "shortest_distance_across_A": 2.54, "interface_dipole_eV": -1.66}, "standard_errors": {}, "definitions": {"electron_barrier_eV": "The substrate's conduction edge less the Fermi level.", "hole_barrier_eV": "The Fermi level less the substrate's valence edge.", "work_of_separation_J_per_m2": "The energy to part the interface into two relaxed slabs, with the film still strained.", "shortest_distance_across_A": "The shortest distance between an atom of the substrate and one of the film.", "interface_dipole_eV": "How far joining raises the film's levels against the substrate's, from where a common vacuum level puts them."}, "search": ["the learned potential PET-MAD, with D3's dispersion, relaxed 32 placings of 2 pairs of endings, and has a work of separation of 1.93 J/m² for this one", "InSe ends, before relaxing and in one cell of its face, in Se, In at 1.3 Å", "MnSb ends, before relaxing and in one cell of its face, in Mn, MnSb at 1.4 Å, Sb at 1.8 Å", "the potential has no spin, and was given V in place of Mn", "in the search, magnetic MnSb kept its bulk's structure throughout"], "other_endings": ["in the same DFT with MnSb ending in MnSb, Sb at 0.5 Å, Mn at 1.8 Å, which ranks 0.46 J/m² behind: electron barrier 0.03 eV, hole barrier 1.09 eV, dipole +0.10 eV and work of separation 0.33 J/m², with a bare work function of 4.70 eV for MnSb and Mn–Se nearest across (its joined cell's furthest atom, of Sb, moved 0.29 Å; less sure, for charge in r²SCAN's own bands)"], "bonding": "shortest distance across 2.54 Å (Mn–Se, the film's atom first); contacts within 1.17 times their covalent radii and 0.7 Å of both atoms' shortest: Mn–Se 14.3 per nm² at 2.54–2.91 Å", "magnetism": ["bulk MnSb is ferromagnetic, with 3.8 µB on Mn and 3.7 µB for each formula unit, which came lowest from 6 collinear starts in VASP's r²SCAN before it was relaxed, by 80 meV for each magnetic atom; longer and non-collinear orders weren't tried, and the real crystal's may differ", "in our DFT code's spheres, which differ from VASP's, its magnetic atoms nearest the interface have 4.1 µB on Mn, against 4.2 µB on Mn at the bare face; inside the slab they have 3.8 µB on Mn", "with spins started as in the bulk, the joined cell has 58.7 µB, and its parts 60.9"], "moments_of_the_structures_atoms_bohr_magnetons": [-0.0, -0.0, -0.0, -0.0, -0.0, -0.0, -0.0, -0.0, -0.01, -0.0, 0.01, -0.03, -0.0, -0.0, -0.0, -0.0, -0.0, -0.0, -0.0, -0.0, -0.04, -0.02, -0.02, 0.0, -0.0, -0.0, -0.0, -0.0, -0.0, -0.0, -0.0, -0.0, -0.01, -0.0, 0.01, -0.03, -0.0, -0.0, -0.0, -0.0, -0.0, -0.0, -0.0, -0.0, -0.04, -0.01, -0.01, 0.0, -0.23, 3.99, -0.26, 3.79, -0.19, 3.78, -0.17, 3.82, -0.16, 3.85, -0.18, 3.78, -0.18, 3.89, -0.19, 4.13, -0.23, 3.99, -0.26, 3.79, -0.19, 3.78, -0.17, 3.82, -0.16, 3.85, -0.18, 3.77, -0.18, 3.88, -0.19, 4.12], "structure": {"cell_A": [[4.026, 0.0, 0.0], [0.0, 13.945, 0.0], [0.0, 0.0, 48.0]], "symbols": "Se In In Se Se In In Se Se In In Se Se In In Se Se In In Se Se In In Se Se In In Se Se In In Se Se In In Se Se In In Se Se In In Se Se In In Se Sb Mn Sb Mn Sb Mn Sb Mn Sb Mn Sb Mn Sb Mn Sb Mn Sb Mn Sb Mn Sb Mn Sb Mn Sb Mn Sb Mn Sb Mn Sb Mn", "substrate_atoms": 48, "positions_from_the_learned_potential_A": [[0.01, 2.33, 6.74], [2.02, 1.17, 8.0], [2.01, 1.16, 10.8], [0.0, 2.32, 12.07], [2.01, 1.16, 15.2], [0.0, 2.32, 16.47], [0.0, 2.32, 19.26], [2.01, 1.16, 20.53], [0.0, 2.32, 23.65], [2.01, 1.14, 24.91], [1.32, 1.19, 27.67], [3.23, 1.36, 29.49], [2.02, 5.82, 6.74], [0.01, 4.66, 8.0], [0.0, 4.65, 10.8], [2.01, 5.81, 12.07], [0.0, 4.65, 15.2], [2.01, 5.81, 16.47], [2.01, 5.81, 19.26], [0.0, 4.65, 20.53], [2.01, 5.81, 23.65], [4.03, 4.68, 24.97], [0.87, 4.03, 27.65], [2.95, 5.57, 28.85], [0.01, 9.3, 6.74], [2.02, 8.14, 8.0], [2.01, 8.13, 10.8], [0.0, 9.3, 12.07], [2.01, 8.13, 15.2], [0.0, 9.3, 16.47], [0.0, 9.3, 19.26], [2.01, 8.13, 20.53], [0.0, 9.3, 23.65], [2.01, 8.11, 24.91], [2.77, 8.16, 27.67], [0.86, 8.33, 29.49], [2.02, 12.79, 6.74], [0.01, 11.63, 8.0], [0.0, 11.62, 10.8], [2.01, 12.78, 12.07], [0.0, 11.62, 15.2], [2.01, 12.78, 16.47], [2.01, 12.78, 19.26], [0.0, 11.62, 20.53], [2.01, 12.78, 23.65], [4.03, 11.65, 24.97], [3.24, 10.99, 27.67], [1.15, 12.54, 28.85], [1.04, 0.85, 41.26], [3.05, 2.76, 41.01], [1.04, 4.66, 40.76], [3.05, 0.24, 39.5], [3.05, 2.79, 38.24], [1.04, 4.69, 37.98], [1.04, 13.57, 37.73], [1.04, 2.17, 36.47], [1.04, 4.72, 35.21], [1.04, 13.6, 34.95], [3.05, 1.56, 34.7], [3.05, 4.11, 33.44], [1.04, 13.63, 32.18], [3.05, 1.59, 31.93], [1.04, 3.49, 31.67], [3.05, 13.02, 30.41], [3.05, 7.82, 41.26], [1.04, 9.73, 41.01], [3.05, 11.63, 40.76], [1.04, 7.21, 39.5], [1.04, 9.76, 38.24], [3.05, 11.66, 37.98], [3.05, 6.6, 37.73], [3.05, 9.15, 36.47], [3.05, 11.7, 35.21], [3.05, 6.63, 34.95], [1.04, 8.53, 34.7], [1.04, 11.08, 33.44], [3.05, 6.66, 32.18], [1.04, 8.56, 31.93], [3.05, 10.47, 31.67], [1.04, 6.04, 30.41]], "relaxed_positions_A": [[0.01, 2.33, 6.74], [2.02, 1.17, 8.0], [2.01, 1.16, 10.8], [0.0, 2.32, 12.07], [2.01, 1.16, 15.2], [0.0, 2.32, 16.47], [0.0, 2.32, 19.26], [2.01, 1.16, 20.53], [0.0, 2.32, 23.65], [2.02, 1.15, 24.94], [1.51, 1.31, 27.78], [3.4, 1.57, 29.63], [2.02, 5.82, 6.74], [0.01, 4.66, 8.0], [0.0, 4.65, 10.8], [2.01, 5.81, 12.07], [0.0, 4.65, 15.2], [2.01, 5.81, 16.47], [2.01, 5.81, 19.26], [0.0, 4.65, 20.53], [2.01, 5.81, 23.65], [4.02, 4.68, 24.91], [0.67, 4.11, 27.59], [2.71, 5.65, 28.71], [0.01, 9.3, 6.74], [2.02, 8.14, 8.0], [2.01, 8.13, 10.8], [0.0, 9.3, 12.07], [2.01, 8.13, 15.2], [0.0, 9.3, 16.47], [0.0, 9.3, 19.26], [2.01, 8.13, 20.53], [0.0, 9.3, 23.65], [2.0, 8.12, 24.95], [2.56, 8.29, 27.78], [0.68, 8.55, 29.65], [2.02, 12.79, 6.74], [0.01, 11.63, 8.0], [0.0, 11.62, 10.8], [2.01, 12.78, 12.07], [0.0, 11.62, 15.2], [2.01, 12.78, 16.47], [2.01, 12.78, 19.26], [0.0, 11.62, 20.53], [2.01, 12.78, 23.65], [4.03, 11.65, 24.9], [3.41, 11.08, 27.59], [1.38, 12.6, 28.72], [1.04, 1.08, 41.59], [3.05, 2.98, 41.34], [1.04, 4.89, 41.08], [3.05, 0.46, 39.82], [3.05, 3.01, 38.56], [1.04, 4.92, 38.31], [1.04, 13.79, 38.06], [1.04, 2.4, 36.79], [1.04, 4.92, 35.54], [1.05, 13.83, 35.27], [3.06, 1.78, 34.97], [3.06, 4.31, 33.77], [1.12, 13.78, 32.51], [3.09, 1.8, 32.15], [1.05, 3.78, 31.98], [3.21, 13.11, 30.56], [3.05, 8.05, 41.59], [1.04, 9.95, 41.34], [3.05, 11.86, 41.08], [1.04, 7.44, 39.82], [1.04, 9.99, 38.56], [3.05, 11.89, 38.31], [3.05, 6.82, 38.06], [3.05, 9.37, 36.79], [3.05, 11.9, 35.55], [3.04, 6.85, 35.27], [1.03, 8.75, 34.98], [1.03, 11.28, 33.78], [2.97, 6.81, 32.51], [1.01, 8.77, 32.16], [3.04, 10.75, 31.98], [0.88, 6.14, 30.56]], "largest_force_eV_per_A": 0.071}, "notes_on_the_results": {"warnings": ["The joined cell has rearranged, moving an atom of Se in InSe by 1.2 Å, and another search could end elsewhere."]}, "run_times": ["structure search with the learned potential PET-MAD and D3 (80 atoms): 163 s on 16 vCPUs (AMD EPYC).", "r²SCAN+rVV10 potentials and edges of a bulk crystal in our DFT code (8 atoms): 8 s on 16 vCPUs (Intel Xeon).", "HSE06 band edges of a bulk crystal in our DFT code (8 atoms): 14 s on 16 vCPUs (Intel Xeon).", "r²SCAN+rVV10 relaxation of a slab in our DFT code, 5 runs (32 to 80 atoms): 26 to 1,466 s each on 16 vCPUs (AMD EPYC).", "r²SCAN+rVV10 single point of a slab in our DFT code, 5 runs (32 to 80 atoms): 25 to 400 s each on 16 vCPUs (AMD EPYC, Intel Xeon)."]}